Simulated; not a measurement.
{"formula": "La4Pt2Ga5", "space_group": "P2/m", "property": "Bader charges", "method": {"name": "r²SCAN, with Bader's analysis of the density", "program": "our DFT code", "known_error": "In our tests on over 100 crystals, our DFT code's and VASP's mean charges of an element differed by 0.01 e in the median, and by about 0.3 e at most, in perchlorates, where our DFT code's match a calculation with all the electrons."}, "notes": ["Sites are numbered by element in the order of the structure's list, and are given only where an element's atoms differ by 0.05 e or more.", "A Bader charge is not an oxidation state: in a salt it's usually smaller, and in an alloy it also counts how the atoms share the space.", "Our own script averages the atoms' charges, and gives any maximum of the density on a bond between two like atoms of a non-metal or metalloid to those atoms.", "Electrons between the atoms, as in an electride, count as an atom's unless the density has a maximum there.", "The values leave out spin–orbit coupling."], "caution": "The crystal's structure or ground state is in some doubt; see the notes after the results.", "values": {"mean_charges_e": {"La": 1.41, "Pt": -1.38, "Ga": -0.58}, "charges_of_unlike_sites_e": {"La1": 1.45, "La2": 1.38}, "mean_basin_volumes_Å3": {"La": 22.8, "Pt": 25.6, "Ga": 24.8}}, "structure": {"cell": {"a": 7.185, "b": 3.962, "c": 9.383, "beta": 93.45}, "sites": [["La", "2m", 0.2471, 0, 0.5621], ["La", "2m", 0.3233, 0, 0.125], ["Pt", "2n", 0.4274, 0.5, 0.3543], ["Ga", "1b", 0, 0.5, 0], ["Ga", "2n", 0.0552, 0.5, 0.2966], ["Ga", "2n", 0.294, 0.5, 0.8388]], "relaxed_in": "r²SCAN", "starting_structure": "a guess, made by putting other elements into a known structure and scaling its cell"}, "ground_state": {"method": "r²SCAN", "program": "our DFT code", "energy_above_hull_meV_per_atom": 200, "magnetic_order": "none"}, "notes_on_the_results": {"notes": ["The remaining notes are on the crystal's structure and ground state.", "The crystal's relaxation moved far from the starting structure."]}, "run_times": {"this_property": ["Our DFT code, r²SCAN single point with Bader charges (11 atoms, 336 k-points): 18 s on 16 vCPUs (AMD EPYC)."]}}